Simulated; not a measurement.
{"formula": "Fr2NaAsO4", "space_group": "P2_1/m", "property": "orbital make-up of the electronic states", "method": {"name": "r²SCAN, with Löwdin's projections of the states", "program": "our DFT code", "known_error": "In our tests on 61 crystals, our DFT code and VASP agreed within 0.05 eV on a centre and 1 point on a share nine times in ten, but another choice of orbitals often changes a share by 10 to 60% of itself, and typically moves a centre by 0.1 eV, or by 0.3 for an early metal's d and 0.7 for a metal's p."}, "notes": ["Our DFT code projects the states on free atoms' orbitals, made orthogonal by Löwdin's method, and our own script averages over energy, so counts and shares are approximate.", "A shell's centre is the mean energy of the middle 80% of its filled states, over all its element's atoms, and its marks are the means around their 10% and 90% points. Its count includes its share of the bonds, so a formally empty shell has one too.", "What a shell has below the lowest energy that is counted, as in the 2s bands of N, O and F, is left out, so its count can be short.", "Energies are from the valence-band top, and states are counted down to −12 eV, or −17 for As 4s. A shell may have gaps between its marks, so its centre is a mean and needn't be a level. Weight in a distant band can pull a mark far out, and the centre too.", "The shares of the highest filled and the lowest empty state are means over any states that are degenerate with them. Those within 0.3 eV can differ, since a flatter band nearby can outweigh that state.", "The values leave out spin–orbit coupling.", "The remaining notes are on the crystal's structure and ground state.", "Nearly all the compounds of Fr from which the hull is built are copies of like elements' compounds, so a missing competing phase is likelier than usual.", "The gap in r²SCAN is typically 20 to 30% too narrow, by our tests."], "caution": "Some of these results are doubtful; see the notes after them.", "values": {"filled_shells": {"As 4s": {"electrons_per_atom": 0.5, "centre_eV": -7.38, "lower_mark_eV": -7.5, "upper_mark_eV": -6.8}, "As 4p": {"electrons_per_atom": 1.2, "centre_eV": -3.64, "lower_mark_eV": -4.8, "upper_mark_eV": -2.8}, "O 2p": {"electrons_per_atom": 5.1, "centre_eV": -1.4, "lower_mark_eV": -4.6, "upper_mark_eV": -0.1}}, "shares_within_0.3_eV_of_the_valence_band_top_percent": {"O 2p": 97, "the rest": 3}, "shares_within_0.3_eV_of_the_conduction_band_bottom_percent": {"O 2p": 9, "As 4s": 4, "the rest": 87}, "shares_of_the_highest_filled_state_percent": {"O 2p": 98, "the rest": 2}, "shares_of_the_lowest_empty_state_percent": {"O 2p": 6, "As 4s": 4, "the rest": 90}}, "structure": {"cell": {"a": 6.126, "b": 6.232, "c": 8.494, "beta": 92.43}, "sites": [["Fr", "2e", 0.1657, 0.25, 0.1881], ["Fr", "2e", 0.7034, 0.25, 0.4936], ["Na", "2e", 0.6393, 0.25, 0.9778], ["As", "2e", 0.2127, 0.25, 0.7678], ["O", "2e", 0.2024, 0.25, 0.568], ["O", "2e", 0.9543, 0.25, 0.8341], ["O", "4f", 0.3516, 0.0308, 0.8382]], "relaxed_in": "r²SCAN", "starting_structure": "a guess, made by putting other elements into another crystal's structure, with its cell estimated from like compounds, by learned potentials and a fit to DFT's volumes"}, "ground_state": {"method": "r²SCAN", "program": "our DFT code", "energy_above_hull_meV_per_atom": 0, "magnetic_order": "none"}, "notes_on_the_results": {"notes": ["The rest of the states lies in shells that aren't named, such as most elements' outer s, or in no orbital, as between the atoms. At the conduction-band bottom it is so large that the named shells are a poor description. Most metals' empty p shells aren't projected on, so their neighbours' counts and shares take in part of that weight."]}, "run_times": {"this_property": ["Our DFT code, r²SCAN single point with density of states (16 atoms, 48 k-points, 567-point k-mesh for the density of states): 45 s on 16 vCPUs (Intel Xeon)."]}}